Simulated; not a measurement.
{"formula": "RbTaSi3O9", "space_group": "P-6c2", "property": "Bader charges", "method": {"name": "r²SCAN, with Bader's analysis of the density", "program": "our DFT code", "known_error": "In our tests on over 100 crystals, our DFT code's and VASP's mean charges of an element differed by 0.01 e in the median, and by about 0.3 e at most, in perchlorates, where our DFT code's match a calculation with all the electrons."}, "notes": ["Sites are numbered by element in the order of the structure's list, and are given only where an element's atoms differ by 0.05 e or more.", "A Bader charge is not an oxidation state: in a salt it's usually smaller, and in an alloy it also counts how the atoms share the space.", "Our own script averages the atoms' charges, and gives any maximum of the density on a bond between two like atoms of a non-metal or metalloid to those atoms.", "The values leave out spin–orbit coupling.", "The remaining notes are on the crystal's structure and ground state.", "In a wide-gap oxide of Ti, V, Nb, Ta, Mo or W, the gap in r²SCAN is typically 0 to 15% below the measured edge of absorption, by our tests.", "With spin–orbit coupling a gap in r²SCAN is usually too narrow, so it needn't be nearer the real one than the gap without."], "structure": {"cell": {"a": 6.862, "c": 9.839}, "sites": [["Rb", "2a", 0, 0, 0], ["Ta", "2c", "1/3", "2/3", 0], ["Si", "6k", 0.4585, 0.0528, 0.25], ["O", "6k", 0.4197, 0.2696, 0.25], ["O", "12l", 0.094, 0.4369, 0.1156]], "relaxed_in": "r²SCAN", "starting_structure": "a guess, made by putting other elements into another crystal's structure, and relaxing or resizing it with learned potentials"}, "values": {"mean_charges_e": {"Rb": 0.91, "Ta": 3.16, "Si": 3.34, "O": -1.56}, "charges_of_unlike_sites_e": {"O1": -1.69, "O2": -1.5}, "mean_basin_volumes_Å3": {"Rb": 26.7, "Ta": 8.8, "Si": 2.8, "O": 16.8}}, "ground_state": {"method": "r²SCAN", "program": "our DFT code", "energy_above_hull_meV_per_atom": 0, "magnetic_order": "none"}, "notes_on_the_results": {"notes": ["The basins leave out 3% of the cell, where the density is under 0.001 electrons per bohr³."]}, "run_times": {"this_property": ["Our DFT code, r²SCAN single point with Bader charges (28 atoms, 144 k-points): 51 s on 4 vCPUs (AMD EPYC)."]}}